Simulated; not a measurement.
{"material": "I4/mmm PbF₄(001) on F-43m InSb(100)", "family": "junctions of semiconductors and insulators", "design": {"substrate": "InSb", "film": "PbF4", "fit": 1}, "method": "Our DFT code. r²SCAN+rVV10 with PAW at 480 eV and a dipole correction, on two stoichiometric slabs that meet at one interface, in vacuum. A metal's slab is about 12 Å thick, and another's about 18 to 22 Å, or less in the densest crystals. The learned potential PET-MAD, with D3, thins the strained film, relaxes each slab's far face, and searches the placings of a few stored endings. It moves a magnetic metal, and some other magnets, only as a whole, and those thin as a usual metal does. For up to three pairs of endings, DFT then relaxes up to 6 Å on each side of the interface, with the rest of the film rigid, and the same atoms of each slab alone. The values are those of the pair with the highest work of separation less the cost of its two cuts, which is the potential's less what the bare slabs gain in DFT. Band edges are the unstrained bulk crystals' in HSE06, plus spin–orbit shifts from r²SCAN in VASP where an element is as heavy as Cu (in a magnet, only with Se, Br, Te or I). They are lined up by the atoms' potentials in each slab's middle, and followed to the interface along any field there. Where a metal's carriers enter r²SCAN's own bands, they are read just behind the relaxed atoms. The crystals were relaxed once beforehand in VASP's r²SCAN+rVV10, and PET-MAD ranked their faces.", "check_against_measurements": {"summary": "The valence offsets were compared with published measurements on 103 pairs, whatever face was measured, and the conduction offsets on 40, many of them derived from measured gaps. They were 0.91 and 0.93 eV off (root mean square). Half of the valence offsets were within 0.38 eV, but 19 missed by over 1 eV, and the worst by 3.9 eV. Sorted afterwards, those with a face that is said to be made neutral by a partly filled plane, or with a warning of a field, did no better than predicting no change, and those with a gap of over 6 eV were about 1.2 eV off. The work and the dipole are unchecked. About a fifth of the library was added after this comparison: most of its magnets, ordered alloys and semimetals, every crystal of over 24 atoms, and those with Pr, Nd or a noble gas.", "properties": {"valence offset": {"bar": "missed, with a mean error in a change of 0.92 eV, against a bar of 0.35 and 1.76 for predicting no change", "least_change_taken_as_resolved": "0.95 eV"}, "conduction offset": {"bar": "missed, with a mean error in a change of 0.70 eV, against a bar of 0.35 and 1.42 for predicting no change", "least_change_taken_as_resolved": "0.95 eV"}}}, "known_limit": "Our DFT code often warns that a k-mesh, which is shifted off Γ, lacks the crystal's symmetry. For 107 bulk crystals with that warning, the HSE06 gaps were within 0.1 eV of VASP's. Its effect on the slabs is untested.", "no_result": "In the learned potential PET-MAD the two crystals' atoms mix at once, so the search found no abrupt interface.", "run_times": ["r²SCAN+rVV10 potentials and edges of a bulk crystal in our DFT code, 2 runs (2 to 5 atoms): 5 s each on 16 vCPUs (AMD EPYC).", "HSE06 band edges of a bulk crystal in our DFT code, 2 runs (2 to 5 atoms): 6 s each on 16 vCPUs (AMD EPYC)."]}